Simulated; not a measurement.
{"property": "nucleation of a metal on a surface: a small cluster, flat against heaped", "metal": "Rh", "atoms": 2, "substrate": "W(110)", "series": ["Rh clusters on W(110), by the number of atoms", "Clusters of 2 atoms on W(110), by the metal", "Clusters of 2 Rh atoms, by the substrate"], "slab": "The slab was cut from the bulk crystal, and its lowest 48 atoms are held. Its cell has 96 atoms.", "method": "Plane-wave PAW DFT, with a dipole correction, a 3×3 k-mesh and 0.15 eV of Gaussian smearing, from which the energies are extrapolated to none. r²SCAN+rVV10 (cutoff 450 eV) chose the structures. RPBE (420 eV) and PBEsol (420 eV) relaxed those again wherever they give a value, with no wider search. Each of these has its own lattice constant. In the DFT code each final energy had a search for lower electronic states with collinear spins, which doesn't try every magnetic order. There is no spin–orbit, zero-point or thermal term, and no vibrations were calculated. The free atom is in each method's lowest state, which needn't be the real atom's.", "search": "The learned potentials PET-MAD-S v1.6.0 and PET-OMat-S v1.0.0 (with D3) relaxed 200 random, grown and altered starts, and any that split or came within 4.3 Å of its periodic image was dropped. r²SCAN+rVV10 at 450 eV on a 2×2 k-mesh shifted off Γ began to relax 8 of their low structures, and went on with 6, of which 3 had the full settings. A potential also chose some of the relaxations' steps, but every structure here ends on DFT's own forces (at most 0.06 eV/Å, or 0.08 in the other relaxed methods).", "definitions": "A cluster is heaped if an atom sits on top of others, or stands over 1.2 Å above one and clearly further from the slab, so an upright one counts. Any other is called flat, and can be tilted, puckered or even three-dimensional. Either may be a saddle. One under which a bond of the slab has parted counts apart, as reacted. Reactions, alloying and defects weren't searched for. But for their difference, the energies are of the lower of flat and heaped, and a positive binding is a gain.", "known_errors": "This method missed our own marks against measurements. In r²SCAN+rVV10, dimers' binding on metals had a median error of 47% (0.09 eV; always guessing the measured median gives 34%), too strong in 6 of 14, with the right sign in 10 of 11 changes over 0.1 eV. Lone atoms' binding, nearly all on metals, had a median error of 26% (0.53 eV; always guessing the measured median gives 15%), too strong in 21 of 26, with the right sign in 48 of 62 changes over 0.1 eV. Whether the flat cluster of six is the lower gave the observed wetting in 50 of 59 pairs, and wrongly said 'wets' in 9 and 'does not wet' in 0, while guessing that metals alone are wetted gets 50. No nitride, silica or passivated face was among these. A search of twice the effort from another seed, on 25 random pairs of this sort, ended over 0.1 eV lower for 8 of 129 structures and as much higher for 1 (by at most 1.2 eV, or 11% of that one's binding against free atoms). It found 6 forms that the first hadn't, and missed 3. With a denser mesh (and a metal one layer thicker) or a wider sheet, the binding per atom of 12 clusters of four against free atoms moved by at most 0.09 eV (2%). Heaped less flat moved by at most 0.11 eV (10% of its mean size), but for one case whose new search missed the lowest heap, by 2.0 eV.", "energies_eV": {"binding per atom, against lone adatoms": {"r²SCAN+rVV10": 0.02, "RPBE": -0.01, "PBEsol": 0.04}, "binding of the last atom, against a lone adatom": {"r²SCAN+rVV10": 0.05, "RPBE": -0.02, "PBEsol": 0.08}, "energy per atom over the bulk metal": {"r²SCAN+rVV10": -0.55, "RPBE": -0.76, "PBEsol": -0.45}, "binding per atom, against free atoms": {"r²SCAN+rVV10": 6.34, "RPBE": 5.75, "PBEsol": 7.12}}, "agreement_on_the_sign": {"binding per atom, against lone adatoms": "too close to tell, as a value is within 0.04 eV of zero"}, "forms_not_found": {"heaped": "Of the heaped structures that r²SCAN+rVV10 followed, 1 became flat and 1 fell apart."}, "structures_in_r²SCAN+rVV10": {"surface_cell_ang": [[10.95, -7.74], [7.3, 10.33]], "flat": {"shape": "a line", "raised_atoms": 0, "distances_between_neighbours_ang": [2.86], "each_atom's_nearest_in_the_slab_ang": ["W 2.42, W 2.50", "W 2.42, W 2.50"], "heights_over_the_clean_slab's_highest_atom_but_H_ang": [1.86, 1.86], "largest_move_of_a_slab_atom_but_H_ang": 0.1, "bader_charge_e": -1.27, "atoms'_Hirshfeld_moments_muB": [0.0, 0.0], "moment_of_the_cell_muB": 0.0, "work_function_eV": 4.67, "binding_within_the_cluster_lifted_off_and_frozen_eV": 1.62, "binding_of_that_frozen_cluster_to_the_slab_eV": 11.07, "distance_to_its_periodic_image_ang": 11.1, "atoms_from_its_middle_ang": ["Rh 1.43 0.05 0.00", "Rh -1.43 -0.05 0.00"], "nearest_slab_atoms_ang": ["W -2.32 -1.37 -1.83", "W 2.35 1.35 -1.83", "W 0.41 -1.35 -1.80", "W -0.37 1.33 -1.80", "W -3.13 1.27 -1.79", "W 3.16 -1.29 -1.79"]}}, "lone_adatom": {"binding_against_the_free_atom_eV": {"r²SCAN+rVV10": 6.32, "RPBE": 5.75, "PBEsol": 7.09}, "in_r²SCAN+rVV10": {"each_atom's_nearest_in_the_slab_ang": ["W 2.45, W 2.45"], "heights_over_the_clean_slab's_highest_atom_but_H_ang": [1.85], "largest_move_of_a_slab_atom_but_H_ang": 0.07, "bader_charge_e": -0.66, "atoms'_Hirshfeld_moments_muB": [0.0], "moment_of_the_cell_muB": 0.0, "work_function_eV": 4.76}}, "free_atom's_unpaired_electrons": {"r²SCAN+rVV10": 3.0, "RPBE": 3.0, "PBEsol": 3.0}, "bulk_metal_cohesive_energy_eV": {"r²SCAN+rVV10": 5.79, "RPBE": 4.99, "PBEsol": 6.68}, "clean_slab_in_r²SCAN+rVV10": {"work_function_eV": 4.98}, "run_times": ["search for a cluster's structures on the learned potential PET-MAD-S v1.6.0, 2 runs (97 to 98 atoms): 169 to 441 s each on 8 vCPUs (AMD EPYC).", "search for a cluster's structures on the learned potential PET-OMat-S v1.0.0, 2 runs (97 to 98 atoms): 175 to 418 s each on 8 vCPUs (AMD EPYC).", "r²SCAN+rVV10 points of a first look at a cluster (first steps chosen on PET-MAD-S v1.6.0, corrected to them), in the DFT code, 5 runs (97 to 98 atoms): 388 to 476 s each on 16 vCPUs (AMD EPYC).", "r²SCAN+rVV10 points of a first look at a cluster (first steps chosen on PET-OMat-S v1.0.0, corrected to them), in the DFT code, 5 runs (97 to 98 atoms): 384 to 1,135 s each on 16 vCPUs (AMD EPYC, Intel Xeon).", "r²SCAN+rVV10 points that relax a cluster (first steps chosen on PET-MAD-S v1.6.0, corrected to them), in the DFT code, 3 runs (98 atoms): 141 to 490 s each on 8 vCPUs (AMD EPYC).", "r²SCAN+rVV10 points that relax a cluster (first steps chosen on PET-OMat-S v1.0.0, corrected to them), in the DFT code, 2 runs (98 atoms): 6,201 to 6,213 s each on 16 vCPUs (AMD EPYC).", "r²SCAN+rVV10 points that relax a cluster, with the search for lower states (first steps chosen on PET-OMat-S v1.0.0, corrected to them), in the DFT code, 3 runs (98 atoms): 427 to 2,774 s each on 32 vCPUs (AMD EPYC).", "RPBE points that relax a cluster, with the search for lower states (first steps chosen on PET-OMat-S v1.0.0, corrected to them), in the DFT code (98 atoms): 171 s on 32 vCPUs (AMD EPYC).", "PBEsol points that relax a cluster, with the search for lower states (first steps chosen on PET-OMat-S v1.0.0, corrected to them), in the DFT code (98 atoms): 137 s on 32 vCPUs (AMD EPYC).", "r²SCAN+rVV10 single points of a cluster lifted off its slab, with the search for lower states, in the DFT code (2 atoms): 530 s on 8 vCPUs (Intel Xeon).", "r²SCAN+rVV10 relaxation of a bulk metal in the DFT code, 2 runs (1 atoms): 9 s each on 8 vCPUs (AMD EPYC).", "r²SCAN+rVV10 relaxation of a clean slab (96 atoms): 824 s on 16 vCPUs (AMD EPYC).", "test of whether clusters break a slab's bonds, on the learned potential PET-MAD-S v1.6.0 (100 atoms): 151 s on 4 vCPUs (AMD EPYC).", "test of whether clusters break a slab's bonds, on the learned potential PET-OMat-S v1.0.0 (100 atoms): 121 s on 4 vCPUs (AMD EPYC).", "r²SCAN+rVV10 points that relax a cluster, with the search for lower states (first steps chosen on PET-MAD-S v1.6.0, corrected to them), in the DFT code (97 atoms): 699 s on 32 vCPUs (AMD EPYC).", "RPBE relaxation of a bulk metal in the DFT code, 2 runs (1 atoms): 7 to 8 s each on 8 vCPUs (AMD EPYC).", "RPBE relaxation of a clean slab, 2 runs (96 atoms): 51 to 426 s each on 16 vCPUs (AMD EPYC).", "RPBE points that relax a cluster, with the search for lower states (first steps chosen on PET-MAD-S v1.6.0, corrected to them), in the DFT code (97 atoms): 294 s on 32 vCPUs (AMD EPYC).", "PBEsol relaxation of a bulk metal in the DFT code, 2 runs (1 atoms): 8 s each on 8 vCPUs (AMD EPYC).", "PBEsol relaxation of a clean slab, 2 runs (96 atoms): 50 to 368 s each on 16 vCPUs (AMD EPYC).", "PBEsol points that relax a cluster, with the search for lower states (first steps chosen on PET-MAD-S v1.6.0, corrected to them), in the DFT code (97 atoms): 233 s on 32 vCPUs (Intel Xeon).", "r²SCAN+rVV10 single point of a clean slab, with the search for lower states, in the DFT code (96 atoms): 764 s on 16 vCPUs (AMD EPYC).", "r²SCAN+rVV10 states of a free atom in the DFT code (1 atoms): 35 s on 8 vCPUs (AMD EPYC).", "RPBE single point of a clean slab, with the search for lower states, in the DFT code (96 atoms): 435 s on 16 vCPUs (AMD EPYC).", "RPBE states of a free atom in the DFT code (1 atoms): 13 s on 8 vCPUs (AMD EPYC).", "PBEsol single point of a clean slab, with the search for lower states, in the DFT code (96 atoms): 374 s on 16 vCPUs (AMD EPYC).", "PBEsol states of a free atom in the DFT code (1 atoms): 15 s on 8 vCPUs (AMD EPYC)."]}